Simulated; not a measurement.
{"formula": "Rb3B6O10Br", "space_group": "R3m", "property": "Bader charges", "method": {"name": "r²SCAN, with Bader's analysis of the density", "program": "our DFT code", "known_error": "In our tests on over 100 crystals, our DFT code's and VASP's mean charges of an element differed by 0.01 e in the median, and by about 0.3 e at most, in perchlorates, where our DFT code's match a calculation with all the electrons."}, "notes": ["A Bader charge is not an oxidation state: in a salt it's usually smaller, and in an alloy it also counts how the atoms share the space.", "Our own script averages the atoms' charges, and gives any maximum of the density on a bond between two like atoms of a non-metal or metalloid to those atoms.", "The remaining notes are on the crystal's structure and ground state.", "The gap in r²SCAN is typically 20 to 30% too narrow, by our tests."], "structure": {"cell": {"a": 10.294, "c": 9.058}, "sites": [["Rb", "9b", 0.1522, 0.8478, 0], ["B", "9b", 0.1468, 0.8532, 0.5546], ["B", "9b", 0.2461, 0.7539, 0.3405], ["O", "3a", 0, 0, 0.6777], ["O", "9b", 0.217, 0.783, 0.4909], ["O", "18c", 0.105, 0.438, 0.2606], ["Br", "3a", 0, 0, 0.2284]], "relaxed_in": "r²SCAN", "starting_structure": "a guess, made by putting other elements into another crystal's structure, and relaxing or resizing it with learned potentials"}, "values": {"mean_charges_e": {"Rb": 0.87, "B": 2.43, "O": -1.64, "Br": -0.81}, "mean_basin_volumes_Å3": {"Rb": 25.1, "B": 1.4, "O": 15.0, "Br": 43.1}}, "ground_state": {"method": "r²SCAN", "program": "our DFT code", "energy_above_hull_meV_per_atom": 4, "magnetic_order": "none"}, "run_times": {"this_property": ["Our DFT code, r²SCAN single point with Bader charges (20 atoms, 175 k-points): 54 s on 4 vCPUs (Intel Xeon)."]}}